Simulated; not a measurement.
{"series": "Thermal ALD on NiAl(110) from Ni(Me-amd)2", "what_changes": "the co-reactant", "about": "These values are gathered from the members' own records, and the series may have further members that aren't given here. A pair of members is compared in the methods that have both. The methods disagree on it if two put it in opposite orders, each by more than any stated margin, and it's otherwise too close to tell if one is within that margin. Signs are counted likewise. A percentage is null where the mean size is within the margin. Agreement between methods doesn't show that they're right.", "quantities": [{"quantity": "the lowest temperature at which the film grows, limited or not, in K", "methods_and_checks": ["Our own mean-field simulations of thermal ALD on one face of the film, every 25 °C from 50 to 650 °C, with rate constants from plane-wave DFT: rev-vdW-DF2's structures and vibrations, and each functional's single points. Doses are 10 Pa of the precursor for 2 s and 100 Pa of each co-reactant for 10 s. optB88-vdW is close kin to rev-vdW-DF2, and RPBE has no dispersion, which can give a molecule a false barrier to landing. The model has only the film's own surface and buries free carbon only where a quantity says so, so it can miss the decomposition that ends a real window. It assumes that by-products never return, so that an uphill cycle can run, that a dose of Si or B limits itself, and that just one layer of a compound film can react in a cycle, and mixes freely. It also assumes that H and a co-reactant's own species don't crowd the precursor's, though in DFT's layers they do. Many windows rest on that, so a note gives rev-vdW-DF2's value with shared crowding where it differs. Each cycle has its own list of steps, whose choice can change a carbon-bearing precursor's growth hundreds of times, and decide whether there is any. A full layer can jam, since a step's products need their whole size in it, which can give a false lack of growth. Growth can be very sensitive to those sizes: making one residue 7% smaller cut one cycle's a hundredfold, and giving fragments that differ only in H their own sizes, in place of one, moved some onsets by over 200 K, in several functionals alike. Growth counts as the film's where it's near its composition, the precursor doesn't go on depositing with its residues, and no one foreign solid stays favoured, with over one atom a nm² of its foreign elements on the face, through all the doses (in unlimited growth, the precursor's) of the last cycle, or of most of the last ones where they swing. One usually is after some dose, so a real film may be impure. Growth doesn't count as self-limited where a longer dose of the precursor, or of a co-reactant with Al or Zn, was found to raise the deposit steeply, to several layers. All four functionals put every checked deposition from a halide, a carbonyl or RuO4 too far uphill, by about half of its enthalpy's mean size, so a lack of growth, or etching, may be false even where they agree. This model missed our pass mark against published processes (70% of each outcome right, and temperatures within 50 K, better than guessing their median and 75% in order). So did an earlier version, whose cases guided its changes. It ran at its own doses, on flat faces, and is fitted to no case, but wasn't built blind to any. Growth counted, self-limited or not, at any temperature that the paper tried, unless one foreign solid stayed favoured. The figures are rev-vdW-DF2's. Its new cases are too few for a pass. Of 6 processes that grew the metal, it grew it in 3, but all of those are just old cases with one more dose. In 6 that grew an oxide or a nitride, it grew no metal, but nothing else either. For 7 precursors, its temperatures of decomposition were a mean 219 K from the published ones (42% of the absolute temperature; +162 K with its sign), or 120 K (23%; +40 K) if their carbon can become graphite, against 85 K for guessing their median. Many of the published ones are only upper bounds, and one is disputed. On the old cases, which are no test of the changes, it grew the metal in 19 of the 24 that did (RPBE in 4, and rev-vdW-DF2 in 2 if every adsorbate crowds every other), and wrongly in 3 of the 11 that didn't. It was off by 78 K (16%; +58 K) in 18 lowest reported temperatures of growth, against 47 K for guessing, and by 267 K (50%; +255 K) in 8 of decomposition, or 126 K (24%; +37 K) with graphite, against 86 K. Temperatures outside 50 to 650 °C count as those ends, and without graphite 9 of the 15 precursors didn't decompose below 650 °C. Most of the processes that grew the metal burn the ligands of Ru, Rh or Ir, and none confirms the model's growth from a chloride, or of a silicide or an aluminide. The model also missed our pass mark on published processes for Co, Cu, Ni, Pt, W and four nitrides, with no silicide or aluminide among them. They were listed beforehand, but the model was then changed after runs on closely related cycles, and a few weren't calculated. In rev-vdW-DF2 it grew the metal in 13 of 15 that did (7 if every adsorbate crowds every other, and 4 in RPBE), though two of those were only a Cu precursor's own decomposition. The count stayed at 13 until more of nitrogen's steps were added, which made it 14, but that came after these results had been seen, so the gain is no test. It grew the metal in just 2 of 12 more that had been set aside as poorer tests. It grew a conducting nitride in 2 of 10 that did, and only from 450 °C. Of 28 that gave an oxide, another nitride or nothing, it wrongly grew the conductor in 11 (4 with that crowding), and nothing in 14. With O₂ or O₃ as the only co-reactant, all 12 processes of Co, Cu, Ni and W really gave oxides, but it gave the metal in 7. It was off by a mean 122 K (23% of the absolute temperature; +89 K with its sign) in 11 lowest reported temperatures of growth, most of all on the nitrides, against 79 K for guessing their median. In 11 temperatures of decomposition, many only bounds and none on Cu or Ni, it was off by 264 K (51%; +264 K), or 135 K (26%; +84 K) with graphite, against 66 K. Those figures count as 650 °C the 2 that didn't grow below that, and the 7 that didn't decompose (1 with graphite)."], "members": [{"member": "Al(C2H5)3", "note": "None up to 923 K in rev-vdW-DF2, r²SCAN+rVV10, optB88-vdW and RPBE. Any metal from the precursor by itself grows at this compound face's rates, though it would soon cover the face, so such growth may be false. As the precursor lands, a ligand already lets go of much of its hold on the metal, so its binding includes that, and its first barriers aren't those of the whole molecule. Whether a search finds such a form is partly chance, and can make similar precursors' binding differ by over 2 eV. The precursor's carbon has no sink in the model's main runs, so any that stays shuts the face, and limits the growth by assumption. A lack of deposition by the precursor alone, or a window's upper end, is therefore no sign that it's stable. In the other limit, if its carbon can also become graphite with no barrier, which may be too easy, the precursor alone first goes on depositing at 75 °C in rev-vdW-DF2. Only bare C atoms and chains become graphite, so any other fragments can jam the face, and delay that by over 100 K. At 200 to 225 °C in r²SCAN+rVV10 the cycles don't settle, but swing, and their mean is given. Such swings need the model's uniform layer, and may not be real."}, {"member": "Al(CH3)2Cl and then H2", "note": "None up to 923 K in rev-vdW-DF2, r²SCAN+rVV10 and optB88-vdW. The cycles already deposit from 673 K in rev-vdW-DF2 (solid C), 473 K in r²SCAN+rVV10 (solid AlN) and 623 K in RPBE (solid C), and only the favouring of that solid keeps this from counting. How much of it would form wasn't calculated. Any metal from the precursor by itself grows at this compound face's rates, though it would soon cover the face, so such growth may be false. As the precursor lands, a ligand already lets go of much of its hold on the metal, so its binding includes that, and its first barriers aren't those of the whole molecule. Whether a search finds such a form is partly chance, and can make similar precursors' binding differ by over 2 eV. The precursor's carbon has no sink in the model's main runs, so any that stays shuts the face, and limits the growth by assumption. A lack of deposition by the precursor alone, or a window's upper end, is therefore no sign that it's stable. In the other limit, if its carbon can also become graphite with no barrier, which may be too easy, the precursor alone first goes on depositing at 75 °C in rev-vdW-DF2. Only bare C atoms and chains become graphite, so any other fragments can jam the face, and delay that by over 100 K. In rev-vdW-DF2 at 375 to 400 °C a dose converts or removes nearly all of the main solid in the one layer within reach, so with a deeper reach it might go on.", "RPBE": 798.0}, {"member": "Al(CH3)3", "note": "None up to 923 K in rev-vdW-DF2, r²SCAN+rVV10, optB88-vdW and RPBE. The cycles already deposit from 748 K in RPBE (solid C), and only the favouring of that solid keeps this from counting. How much of it would form wasn't calculated. Any metal from the precursor by itself grows at this compound face's rates, though it would soon cover the face, so such growth may be false. As the precursor lands, a ligand already lets go of much of its hold on the metal, so its binding includes that, and its first barriers aren't those of the whole molecule. Whether a search finds such a form is partly chance, and can make similar precursors' binding differ by over 2 eV. The precursor's carbon has no sink in the model's main runs, so any that stays shuts the face, and limits the growth by assumption. A lack of deposition by the precursor alone, or a window's upper end, is therefore no sign that it's stable. In the other limit, if its carbon can also become graphite with no barrier, which may be too easy, the precursor alone first goes on depositing at 75 °C in rev-vdW-DF2. Only bare C atoms and chains become graphite, so any other fragments can jam the face, and delay that by over 100 K. At 175 °C in rev-vdW-DF2 the cycles don't settle, but swing, and their mean is given. Such swings need the model's uniform layer, and may not be real."}, {"member": "Al(CH3)3 and then H2", "note": "None up to 923 K in rev-vdW-DF2, r²SCAN+rVV10, optB88-vdW and RPBE. The cycles already deposit from 498 K in r²SCAN+rVV10 (solid AlN) and 698 K in RPBE (solid C), and only the favouring of that solid keeps this from counting. How much of it would form wasn't calculated. Any metal from the precursor by itself grows at this compound face's rates, though it would soon cover the face, so such growth may be false. As the precursor lands, a ligand already lets go of much of its hold on the metal, so its binding includes that, and its first barriers aren't those of the whole molecule. Whether a search finds such a form is partly chance, and can make similar precursors' binding differ by over 2 eV. The precursor's carbon has no sink in the model's main runs, so any that stays shuts the face, and limits the growth by assumption. A lack of deposition by the precursor alone, or a window's upper end, is therefore no sign that it's stable. In the other limit, if its carbon can also become graphite with no barrier, which may be too easy, the precursor alone first goes on depositing at 75 °C in rev-vdW-DF2. Only bare C atoms and chains become graphite, so any other fragments can jam the face, and delay that by over 100 K."}, {"member": "Al(CH3CH(CH2)CH3)3", "note": "None up to 923 K in rev-vdW-DF2, r²SCAN+rVV10, optB88-vdW and RPBE. The cycles already deposit from 723 K in rev-vdW-DF2 (solid C) and 798 K in optB88-vdW (solid C), and only the favouring of that solid keeps this from counting. How much of it would form wasn't calculated. Any metal from the precursor by itself grows at this compound face's rates, though it would soon cover the face, so such growth may be false. As the precursor lands, a ligand already lets go of much of its hold on the metal, so its binding includes that, and its first barriers aren't those of the whole molecule. Whether a search finds such a form is partly chance, and can make similar precursors' binding differ by over 2 eV. The precursor's carbon has no sink in the model's main runs, so any that stays shuts the face, and limits the growth by assumption. A lack of deposition by the precursor alone, or a window's upper end, is therefore no sign that it's stable. In the other limit, if its carbon can also become graphite with no barrier, which may be too easy, the precursor alone first goes on depositing at 75 °C in rev-vdW-DF2. Only bare C atoms and chains become graphite, so any other fragments can jam the face, and delay that by over 100 K. At 50 °C in rev-vdW-DF2, where no growth is given, Ni starts to deposit within 200 more cycles, though perhaps not as the pure film. A functional was run so long at one temperature at most, so growth may start late at others too. At 175 to 250 °C in r²SCAN+rVV10 the cycles don't settle, but swing, and their mean is given. Such swings need the model's uniform layer, and may not be real."}, {"member": "Al(N(CH3)2)3 and then H2", "note": "None up to 923 K in rev-vdW-DF2, r²SCAN+rVV10 and optB88-vdW. The cycles already deposit from 623 K in rev-vdW-DF2 (solid C), 573 K in r²SCAN+rVV10 (solid AlN) and 673 K in optB88-vdW (solid C), and only the favouring of that solid keeps this from counting. How much of it would form wasn't calculated. Any metal from the precursor by itself grows at this compound face's rates, though it would soon cover the face, so such growth may be false. As the precursor lands, a ligand already lets go of much of its hold on the metal, so its binding includes that, and its first barriers aren't those of the whole molecule. Whether a search finds such a form is partly chance, and can make similar precursors' binding differ by over 2 eV. The precursor's carbon has no sink in the model's main runs, so any that stays shuts the face, and limits the growth by assumption. A lack of deposition by the precursor alone, or a window's upper end, is therefore no sign that it's stable. In the other limit, if its carbon can also become graphite with no barrier, which may be too easy, the precursor alone first goes on depositing at 75 °C in rev-vdW-DF2. Only bare C atoms and chains become graphite, so any other fragments can jam the face, and delay that by over 100 K. At 300 °C in r²SCAN+rVV10 the cycles don't settle, but swing, and their mean is given. Such swings need the model's uniform layer, and may not be real. In rev-vdW-DF2 at 350 to 400 °C a dose converts or removes nearly all of the main solid in the one layer within reach, so with a deeper reach it might go on.", "RPBE": 673.0}, {"member": "AlCl3 and then H2", "note": "None up to 923 K in rev-vdW-DF2, r²SCAN+rVV10, optB88-vdW and RPBE. Any metal from the precursor by itself grows at this compound face's rates, though it would soon cover the face, so such growth may be false. As the precursor lands, a ligand already lets go of much of its hold on the metal, so its binding includes that, and its first barriers aren't those of the whole molecule. Whether a search finds such a form is partly chance, and can make similar precursors' binding differ by over 2 eV. The precursor's carbon has no sink in the model's main runs, so any that stays shuts the face, and limits the growth by assumption. A lack of deposition by the precursor alone, or a window's upper end, is therefore no sign that it's stable. In the other limit, if its carbon can also become graphite with no barrier, which may be too easy, the precursor alone first goes on depositing at 75 °C in rev-vdW-DF2. Only bare C atoms and chains become graphite, so any other fragments can jam the face, and delay that by over 100 K."}, {"member": "AlH(CH3)2", "note": "None up to 923 K in rev-vdW-DF2, r²SCAN+rVV10, optB88-vdW and RPBE. The cycles already deposit from 648 K in RPBE (solid C), and only the favouring of that solid keeps this from counting. How much of it would form wasn't calculated. Any metal from the precursor by itself grows at this compound face's rates, though it would soon cover the face, so such growth may be false. As the precursor lands, a ligand already lets go of much of its hold on the metal, so its binding includes that, and its first barriers aren't those of the whole molecule. Whether a search finds such a form is partly chance, and can make similar precursors' binding differ by over 2 eV. The precursor's carbon has no sink in the model's main runs, so any that stays shuts the face, and limits the growth by assumption. A lack of deposition by the precursor alone, or a window's upper end, is therefore no sign that it's stable. In the other limit, if its carbon can also become graphite with no barrier, which may be too easy, the precursor alone first goes on depositing at 75 °C in rev-vdW-DF2. Only bare C atoms and chains become graphite, so any other fragments can jam the face, and delay that by over 100 K. Near or below the simulated amounts of Al(CH3)*, DFT's layers rebuild the face or react, so their saturation is unsure, and a real face may go on reacting."}, {"member": "AlH3(N(CH3)3)", "note": "None up to 923 K in rev-vdW-DF2, r²SCAN+rVV10, optB88-vdW and RPBE. The cycles already deposit from 373 K in r²SCAN+rVV10 (solid C), and only the favouring of that solid keeps this from counting. How much of it would form wasn't calculated. Any metal from the precursor by itself grows at this compound face's rates, though it would soon cover the face, so such growth may be false. As the precursor lands, a ligand already lets go of much of its hold on the metal, so its binding includes that, and its first barriers aren't those of the whole molecule. Whether a search finds such a form is partly chance, and can make similar precursors' binding differ by over 2 eV. The precursor's carbon has no sink in the model's main runs, so any that stays shuts the face, and limits the growth by assumption. A lack of deposition by the precursor alone, or a window's upper end, is therefore no sign that it's stable. In the other limit, if its carbon can also become graphite with no barrier, which may be too easy, the precursor alone first goes on depositing at 75 °C in rev-vdW-DF2. Only bare C atoms and chains become graphite, so any other fragments can jam the face, and delay that by over 100 K. In rev-vdW-DF2 at 50 to 400 °C a dose converts or removes nearly all of the main solid in the one layer within reach, so with a deeper reach it might go on."}, {"member": "AlI3 and then H2", "note": "None up to 923 K in rev-vdW-DF2, r²SCAN+rVV10 and optB88-vdW. Any metal from the precursor by itself grows at this compound face's rates, though it would soon cover the face, so such growth may be false. As the precursor lands, a ligand already lets go of much of its hold on the metal, so its binding includes that, and its first barriers aren't those of the whole molecule. Whether a search finds such a form is partly chance, and can make similar precursors' binding differ by over 2 eV. The precursor's carbon has no sink in the model's main runs, so any that stays shuts the face, and limits the growth by assumption. A lack of deposition by the precursor alone, or a window's upper end, is therefore no sign that it's stable. In the other limit, if its carbon can also become graphite with no barrier, which may be too easy, the precursor alone first goes on depositing at 75 °C in rev-vdW-DF2. Only bare C atoms and chains become graphite, so any other fragments can jam the face, and delay that by over 100 K.", "RPBE": 673.0}]}, {"quantity": "the width of the film's window of self-limited growth up to 400 °C, in K (25 for each temperature in it)", "methods_and_checks": ["Our own mean-field simulations of thermal ALD on one face of the film, every 25 °C from 50 to 650 °C, with rate constants from plane-wave DFT: rev-vdW-DF2's structures and vibrations, and each functional's single points. Doses are 10 Pa of the precursor for 2 s and 100 Pa of each co-reactant for 10 s. optB88-vdW is close kin to rev-vdW-DF2, and RPBE has no dispersion, which can give a molecule a false barrier to landing. The model has only the film's own surface and buries free carbon only where a quantity says so, so it can miss the decomposition that ends a real window. It assumes that by-products never return, so that an uphill cycle can run, that a dose of Si or B limits itself, and that just one layer of a compound film can react in a cycle, and mixes freely. It also assumes that H and a co-reactant's own species don't crowd the precursor's, though in DFT's layers they do. Many windows rest on that, so a note gives rev-vdW-DF2's value with shared crowding where it differs. Each cycle has its own list of steps, whose choice can change a carbon-bearing precursor's growth hundreds of times, and decide whether there is any. A full layer can jam, since a step's products need their whole size in it, which can give a false lack of growth. Growth can be very sensitive to those sizes: making one residue 7% smaller cut one cycle's a hundredfold, and giving fragments that differ only in H their own sizes, in place of one, moved some onsets by over 200 K, in several functionals alike. Growth counts as the film's where it's near its composition, the precursor doesn't go on depositing with its residues, and no one foreign solid stays favoured, with over one atom a nm² of its foreign elements on the face, through all the doses (in unlimited growth, the precursor's) of the last cycle, or of most of the last ones where they swing. One usually is after some dose, so a real film may be impure. Growth doesn't count as self-limited where a longer dose of the precursor, or of a co-reactant with Al or Zn, was found to raise the deposit steeply, to several layers. All four functionals put every checked deposition from a halide, a carbonyl or RuO4 too far uphill, by about half of its enthalpy's mean size, so a lack of growth, or etching, may be false even where they agree. This model missed our pass mark against published processes (70% of each outcome right, and temperatures within 50 K, better than guessing their median and 75% in order). So did an earlier version, whose cases guided its changes. It ran at its own doses, on flat faces, and is fitted to no case, but wasn't built blind to any. Growth counted, self-limited or not, at any temperature that the paper tried, unless one foreign solid stayed favoured. The figures are rev-vdW-DF2's. Its new cases are too few for a pass. Of 6 processes that grew the metal, it grew it in 3, but all of those are just old cases with one more dose. In 6 that grew an oxide or a nitride, it grew no metal, but nothing else either. For 7 precursors, its temperatures of decomposition were a mean 219 K from the published ones (42% of the absolute temperature; +162 K with its sign), or 120 K (23%; +40 K) if their carbon can become graphite, against 85 K for guessing their median. Many of the published ones are only upper bounds, and one is disputed. On the old cases, which are no test of the changes, it grew the metal in 19 of the 24 that did (RPBE in 4, and rev-vdW-DF2 in 2 if every adsorbate crowds every other), and wrongly in 3 of the 11 that didn't. It was off by 78 K (16%; +58 K) in 18 lowest reported temperatures of growth, against 47 K for guessing, and by 267 K (50%; +255 K) in 8 of decomposition, or 126 K (24%; +37 K) with graphite, against 86 K. Temperatures outside 50 to 650 °C count as those ends, and without graphite 9 of the 15 precursors didn't decompose below 650 °C. Most of the processes that grew the metal burn the ligands of Ru, Rh or Ir, and none confirms the model's growth from a chloride, or of a silicide or an aluminide. The model also missed our pass mark on published processes for Co, Cu, Ni, Pt, W and four nitrides, with no silicide or aluminide among them. They were listed beforehand, but the model was then changed after runs on closely related cycles, and a few weren't calculated. In rev-vdW-DF2 it grew the metal in 13 of 15 that did (7 if every adsorbate crowds every other, and 4 in RPBE), though two of those were only a Cu precursor's own decomposition. The count stayed at 13 until more of nitrogen's steps were added, which made it 14, but that came after these results had been seen, so the gain is no test. It grew the metal in just 2 of 12 more that had been set aside as poorer tests. It grew a conducting nitride in 2 of 10 that did, and only from 450 °C. Of 28 that gave an oxide, another nitride or nothing, it wrongly grew the conductor in 11 (4 with that crowding), and nothing in 14. With O₂ or O₃ as the only co-reactant, all 12 processes of Co, Cu, Ni and W really gave oxides, but it gave the metal in 7. It was off by a mean 122 K (23% of the absolute temperature; +89 K with its sign) in 11 lowest reported temperatures of growth, most of all on the nitrides, against 79 K for guessing their median. In 11 temperatures of decomposition, many only bounds and none on Cu or Ni, it was off by 264 K (51%; +264 K), or 135 K (26%; +84 K) with graphite, against 66 K. Those figures count as 650 °C the 2 that didn't grow below that, and the 7 that didn't decompose (1 with graphite)."], "members": [{"member": "Al(C2H5)3", "note": "Any metal from the precursor by itself grows at this compound face's rates, though it would soon cover the face, so such growth may be false. As the precursor lands, a ligand already lets go of much of its hold on the metal, so its binding includes that, and its first barriers aren't those of the whole molecule. Whether a search finds such a form is partly chance, and can make similar precursors' binding differ by over 2 eV. The precursor's carbon has no sink in the model's main runs, so any that stays shuts the face, and limits the growth by assumption. A lack of deposition by the precursor alone, or a window's upper end, is therefore no sign that it's stable. In the other limit, if its carbon can also become graphite with no barrier, which may be too easy, the precursor alone first goes on depositing at 75 °C in rev-vdW-DF2. Only bare C atoms and chains become graphite, so any other fragments can jam the face, and delay that by over 100 K. At 200 to 225 °C in r²SCAN+rVV10 the cycles don't settle, but swing, and their mean is given. Such swings need the model's uniform layer, and may not be real.", "rev-vdW-DF2": 0.0, "r²SCAN+rVV10": 0.0, "optB88-vdW": 0.0, "RPBE": 0.0}, {"member": "Al(CH3)2Cl and then H2", "note": "Any metal from the precursor by itself grows at this compound face's rates, though it would soon cover the face, so such growth may be false. As the precursor lands, a ligand already lets go of much of its hold on the metal, so its binding includes that, and its first barriers aren't those of the whole molecule. Whether a search finds such a form is partly chance, and can make similar precursors' binding differ by over 2 eV. The precursor's carbon has no sink in the model's main runs, so any that stays shuts the face, and limits the growth by assumption. A lack of deposition by the precursor alone, or a window's upper end, is therefore no sign that it's stable. In the other limit, if its carbon can also become graphite with no barrier, which may be too easy, the precursor alone first goes on depositing at 75 °C in rev-vdW-DF2. Only bare C atoms and chains become graphite, so any other fragments can jam the face, and delay that by over 100 K. In rev-vdW-DF2 at 375 to 400 °C a dose converts or removes nearly all of the main solid in the one layer within reach, so with a deeper reach it might go on.", "rev-vdW-DF2": 0.0, "r²SCAN+rVV10": 0.0, "optB88-vdW": 0.0, "RPBE": 0.0}, {"member": "Al(CH3)3", "note": "Any metal from the precursor by itself grows at this compound face's rates, though it would soon cover the face, so such growth may be false. As the precursor lands, a ligand already lets go of much of its hold on the metal, so its binding includes that, and its first barriers aren't those of the whole molecule. Whether a search finds such a form is partly chance, and can make similar precursors' binding differ by over 2 eV. The precursor's carbon has no sink in the model's main runs, so any that stays shuts the face, and limits the growth by assumption. A lack of deposition by the precursor alone, or a window's upper end, is therefore no sign that it's stable. In the other limit, if its carbon can also become graphite with no barrier, which may be too easy, the precursor alone first goes on depositing at 75 °C in rev-vdW-DF2. Only bare C atoms and chains become graphite, so any other fragments can jam the face, and delay that by over 100 K. At 175 °C in rev-vdW-DF2 the cycles don't settle, but swing, and their mean is given. Such swings need the model's uniform layer, and may not be real.", "rev-vdW-DF2": 0.0, "r²SCAN+rVV10": 0.0, "optB88-vdW": 0.0, "RPBE": 0.0}, {"member": "Al(CH3)3 and then H2", "note": "Any metal from the precursor by itself grows at this compound face's rates, though it would soon cover the face, so such growth may be false. As the precursor lands, a ligand already lets go of much of its hold on the metal, so its binding includes that, and its first barriers aren't those of the whole molecule. Whether a search finds such a form is partly chance, and can make similar precursors' binding differ by over 2 eV. The precursor's carbon has no sink in the model's main runs, so any that stays shuts the face, and limits the growth by assumption. A lack of deposition by the precursor alone, or a window's upper end, is therefore no sign that it's stable. In the other limit, if its carbon can also become graphite with no barrier, which may be too easy, the precursor alone first goes on depositing at 75 °C in rev-vdW-DF2. Only bare C atoms and chains become graphite, so any other fragments can jam the face, and delay that by over 100 K.", "rev-vdW-DF2": 0.0, "r²SCAN+rVV10": 0.0, "optB88-vdW": 0.0, "RPBE": 0.0}, {"member": "Al(CH3CH(CH2)CH3)3", "note": "Any metal from the precursor by itself grows at this compound face's rates, though it would soon cover the face, so such growth may be false. As the precursor lands, a ligand already lets go of much of its hold on the metal, so its binding includes that, and its first barriers aren't those of the whole molecule. Whether a search finds such a form is partly chance, and can make similar precursors' binding differ by over 2 eV. The precursor's carbon has no sink in the model's main runs, so any that stays shuts the face, and limits the growth by assumption. A lack of deposition by the precursor alone, or a window's upper end, is therefore no sign that it's stable. In the other limit, if its carbon can also become graphite with no barrier, which may be too easy, the precursor alone first goes on depositing at 75 °C in rev-vdW-DF2. Only bare C atoms and chains become graphite, so any other fragments can jam the face, and delay that by over 100 K. At 50 °C in rev-vdW-DF2, where no growth is given, Ni starts to deposit within 200 more cycles, though perhaps not as the pure film. A functional was run so long at one temperature at most, so growth may start late at others too. At 175 to 250 °C in r²SCAN+rVV10 the cycles don't settle, but swing, and their mean is given. Such swings need the model's uniform layer, and may not be real.", "rev-vdW-DF2": 0.0, "r²SCAN+rVV10": 0.0, "optB88-vdW": 0.0, "RPBE": 0.0}, {"member": "Al(N(CH3)2)3 and then H2", "note": "Any metal from the precursor by itself grows at this compound face's rates, though it would soon cover the face, so such growth may be false. As the precursor lands, a ligand already lets go of much of its hold on the metal, so its binding includes that, and its first barriers aren't those of the whole molecule. Whether a search finds such a form is partly chance, and can make similar precursors' binding differ by over 2 eV. The precursor's carbon has no sink in the model's main runs, so any that stays shuts the face, and limits the growth by assumption. A lack of deposition by the precursor alone, or a window's upper end, is therefore no sign that it's stable. In the other limit, if its carbon can also become graphite with no barrier, which may be too easy, the precursor alone first goes on depositing at 75 °C in rev-vdW-DF2. Only bare C atoms and chains become graphite, so any other fragments can jam the face, and delay that by over 100 K. At 300 °C in r²SCAN+rVV10 the cycles don't settle, but swing, and their mean is given. Such swings need the model's uniform layer, and may not be real. In rev-vdW-DF2 at 350 to 400 °C a dose converts or removes nearly all of the main solid in the one layer within reach, so with a deeper reach it might go on.", "rev-vdW-DF2": 0.0, "r²SCAN+rVV10": 0.0, "optB88-vdW": 0.0, "RPBE": 0.0}, {"member": "AlCl3 and then H2", "note": "Any metal from the precursor by itself grows at this compound face's rates, though it would soon cover the face, so such growth may be false. As the precursor lands, a ligand already lets go of much of its hold on the metal, so its binding includes that, and its first barriers aren't those of the whole molecule. Whether a search finds such a form is partly chance, and can make similar precursors' binding differ by over 2 eV. The precursor's carbon has no sink in the model's main runs, so any that stays shuts the face, and limits the growth by assumption. A lack of deposition by the precursor alone, or a window's upper end, is therefore no sign that it's stable. In the other limit, if its carbon can also become graphite with no barrier, which may be too easy, the precursor alone first goes on depositing at 75 °C in rev-vdW-DF2. Only bare C atoms and chains become graphite, so any other fragments can jam the face, and delay that by over 100 K.", "rev-vdW-DF2": 0.0, "r²SCAN+rVV10": 0.0, "optB88-vdW": 0.0, "RPBE": 0.0}, {"member": "AlH(CH3)2", "note": "Any metal from the precursor by itself grows at this compound face's rates, though it would soon cover the face, so such growth may be false. As the precursor lands, a ligand already lets go of much of its hold on the metal, so its binding includes that, and its first barriers aren't those of the whole molecule. Whether a search finds such a form is partly chance, and can make similar precursors' binding differ by over 2 eV. The precursor's carbon has no sink in the model's main runs, so any that stays shuts the face, and limits the growth by assumption. A lack of deposition by the precursor alone, or a window's upper end, is therefore no sign that it's stable. In the other limit, if its carbon can also become graphite with no barrier, which may be too easy, the precursor alone first goes on depositing at 75 °C in rev-vdW-DF2. Only bare C atoms and chains become graphite, so any other fragments can jam the face, and delay that by over 100 K. Near or below the simulated amounts of Al(CH3)*, DFT's layers rebuild the face or react, so their saturation is unsure, and a real face may go on reacting.", "rev-vdW-DF2": 0.0, "r²SCAN+rVV10": 0.0, "optB88-vdW": 0.0, "RPBE": 0.0}, {"member": "AlH3(N(CH3)3)", "note": "Any metal from the precursor by itself grows at this compound face's rates, though it would soon cover the face, so such growth may be false. As the precursor lands, a ligand already lets go of much of its hold on the metal, so its binding includes that, and its first barriers aren't those of the whole molecule. Whether a search finds such a form is partly chance, and can make similar precursors' binding differ by over 2 eV. The precursor's carbon has no sink in the model's main runs, so any that stays shuts the face, and limits the growth by assumption. A lack of deposition by the precursor alone, or a window's upper end, is therefore no sign that it's stable. In the other limit, if its carbon can also become graphite with no barrier, which may be too easy, the precursor alone first goes on depositing at 75 °C in rev-vdW-DF2. Only bare C atoms and chains become graphite, so any other fragments can jam the face, and delay that by over 100 K. In rev-vdW-DF2 at 50 to 400 °C a dose converts or removes nearly all of the main solid in the one layer within reach, so with a deeper reach it might go on.", "rev-vdW-DF2": 0.0, "r²SCAN+rVV10": 0.0, "optB88-vdW": 0.0, "RPBE": 0.0}, {"member": "AlI3 and then H2", "note": "Any metal from the precursor by itself grows at this compound face's rates, though it would soon cover the face, so such growth may be false. As the precursor lands, a ligand already lets go of much of its hold on the metal, so its binding includes that, and its first barriers aren't those of the whole molecule. Whether a search finds such a form is partly chance, and can make similar precursors' binding differ by over 2 eV. The precursor's carbon has no sink in the model's main runs, so any that stays shuts the face, and limits the growth by assumption. A lack of deposition by the precursor alone, or a window's upper end, is therefore no sign that it's stable. In the other limit, if its carbon can also become graphite with no barrier, which may be too easy, the precursor alone first goes on depositing at 75 °C in rev-vdW-DF2. Only bare C atoms and chains become graphite, so any other fragments can jam the face, and delay that by over 100 K.", "rev-vdW-DF2": 0.0, "r²SCAN+rVV10": 0.0, "optB88-vdW": 0.0, "RPBE": 0.0}], "agreement": {"margin": 25.0, "all methods but RPBE": {"on_each_member's_sign": {"agree": 0, "disagree": 0, "too_close_to_tell": 10}, "on_each_pair's_order": {"agree": 0, "disagree": 0, "too_close_to_tell": 45}}, "all methods": {"on_each_member's_sign": {"agree": 0, "disagree": 0, "too_close_to_tell": 10}, "on_each_pair's_order": {"agree": 0, "disagree": 0, "too_close_to_tell": 45}}, "r²SCAN+rVV10 against rev-vdW-DF2": {"on_each_member's_sign": {"agree": 0, "disagree": 0, "too_close_to_tell": 10}, "on_each_pair's_order": {"agree": 0, "disagree": 0, "too_close_to_tell": 45}, "mean_difference": 0.0, "mean_absolute_difference_as_percent_of_the_mean_size": null, "mean_absolute_difference_in_changes_between_members_as_percent_of_their_mean_size": null}, "optB88-vdW against rev-vdW-DF2": {"on_each_member's_sign": {"agree": 0, "disagree": 0, "too_close_to_tell": 10}, "on_each_pair's_order": {"agree": 0, "disagree": 0, "too_close_to_tell": 45}, "mean_difference": 0.0, "mean_absolute_difference_as_percent_of_the_mean_size": null, "mean_absolute_difference_in_changes_between_members_as_percent_of_their_mean_size": null}, "RPBE against rev-vdW-DF2": {"on_each_member's_sign": {"agree": 0, "disagree": 0, "too_close_to_tell": 10}, "on_each_pair's_order": {"agree": 0, "disagree": 0, "too_close_to_tell": 45}, "mean_difference": 0.0, "mean_absolute_difference_as_percent_of_the_mean_size": null, "mean_absolute_difference_in_changes_between_members_as_percent_of_their_mean_size": null}}}]}